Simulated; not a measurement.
{"step": "TiI4* → TiI3* + I*", "face": "C54-TiSi₂(131)", "method": "r²SCAN+rVV10 single points in two plane-wave PAW programs, our DFT code and VASP 6.6.1 (at 600 eV, mostly on its GW or hard potentials, with real-space projectors and from a rough start in RPBE), on a saddle and the minima on its two sides, as rev-vdW-DF2 made them from a learned potential's path. They share the slab of 72 atoms, the k-mesh and the smearing. Both values are without spin, so that they can be compared. rev-vdW-DF2 found no moment at the saddle, though r²SCAN may have a lower, magnetic state. The minima needn't be the lowest states of the reactants and products, and a star marks what is adsorbed. This tests the programs, and says nothing of the functional's own error.", "bonded": {"before": "Ti to 3 Si and 2 Ti; I to 1 Si and 1 Ti; I to 1 Ti (×3)", "top": "Ti to 3 Si and 2 Ti; I to 2 Si and 1 Ti; I to 1 Ti (×2); I to 1 Si and 1 Ti", "after": "Ti to 3 Si and 2 Ti; I to 2 Si and 1 Ti (×2); I to 1 Ti (×2)"}, "top_above_the_minimum_before_it_eV": {"our DFT code": 0.008, "VASP": 0.009, "difference": "0.001 eV, of values near zero"}, "top_above_the_minimum_after_it_eV": {"our DFT code": 0.374, "VASP": 0.373, "difference": "0.001 eV, 0.3% of their mean size"}, "run_times": ["r²SCAN+rVV10 single point on a slab in our DFT code, with a search for lower electronic states, 3 runs (77 atoms): 109 to 178 s each on 16 vCPUs (AMD EPYC)."]}